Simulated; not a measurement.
{"series": "added HCl, on hydroxylated rutile SnO₂(110), with 4.7 terminal OH and 4.7 bridging OH per nm²", "what_changes": "the coverage", "about": "These values are gathered from the members' own records, and the series may have further members that aren't given here. A pair of members is compared in the methods that have both. The methods disagree on it if two put it in opposite orders, each by more than any stated margin, and it's otherwise too close to tell if one is within that margin. Signs are counted likewise. A percentage is null where the mean size is within the margin. Agreement between methods doesn't show that they're right.", "quantities": [{"quantity": "the mean energy of HCl(g) → HCl(surface, split or whole), in eV", "methods_and_checks": ["r²SCAN+rVV10, on the lowest structures that a search on learned potentials and DFT's relaxations found. A mean or a change counts from the starting surface. RPBE, rev-vdW-DF2 and HSE06 are single points on the r²SCAN+rVV10 structures and lattice, and of those only rev-vdW-DF2 has dispersion. The cell keeps the untreated lattice, so a modified layer can be strained. Energies have no zero-point, thermal or spin–orbit terms, and none is a barrier. These values haven't been checked against measurements."], "members": [{"member": "0.8 per nm², or 1/6 for each (1×1) cell of the unreconstructed face", "note": "The added atoms lie on the surface, and break none of its back bonds. Still whole: 0 of the 1 HCl. Formed, and still on the surface: 2 H₂O (1 bonded to an atom of the surface).", "r²SCAN+rVV10": -1.06, "RPBE": -0.62, "rev-vdW-DF2": -0.95, "HSE06": -0.91}, {"member": "1.6 per nm², or 1/3 for each (1×1) cell of the unreconstructed face", "note": "The added atoms lie on the surface, and break none of its back bonds. Still whole: 0 of the 2 HCl. Formed, and still on the surface: 4 H₂O (2 bonded to an atom of the surface).", "r²SCAN+rVV10": -1.17, "RPBE": -0.7, "rev-vdW-DF2": -1.07, "HSE06": -1.0}, {"member": "3.1 per nm², or 2/3 for each (1×1) cell of the unreconstructed face", "note": "The added atoms lie on the surface, and break none of its back bonds. Still whole: 0 of the 4 HCl. Formed, and still on the surface: 5 H₂O (2 bonded to an atom of the surface).", "r²SCAN+rVV10": -1.09, "RPBE": -0.62, "rev-vdW-DF2": -0.98, "HSE06": -0.92}, {"member": "4.7 per nm², or 1 for each (1×1) cell of the unreconstructed face", "note": "The added atoms lie on the surface, and break none of its back bonds. Still whole: 0 of the 6 HCl. Formed, and still on the surface: 6 H₂O (2 bonded to an atom of the surface).", "r²SCAN+rVV10": -1.08, "RPBE": -0.6, "rev-vdW-DF2": -0.97, "HSE06": -0.9}, {"member": "6.2 per nm², or 4/3 for each (1×1) cell of the unreconstructed face", "note": "The added atoms lie on the surface, and break none of its back bonds. Still whole: 0 of the 8 HCl. Formed, and still on the surface: 4 H₂O (2 bonded to an atom of the surface) and 2 H₃O⁺.", "r²SCAN+rVV10": -0.96, "RPBE": -0.45, "rev-vdW-DF2": -0.86, "HSE06": -0.76}], "agreement": {"margin": 0.03, "all methods": {"on_each_member's_sign": {"agree": 5, "disagree": 0}, "on_each_pair's_order": {"agree": 7, "disagree": 0, "too_close_to_tell": 3}}, "RPBE against r²SCAN+rVV10": {"on_each_member's_sign": {"agree": 5, "disagree": 0}, "on_each_pair's_order": {"agree": 7, "disagree": 0, "too_close_to_tell": 3}, "mean_difference": 0.474, "mean_absolute_difference_as_percent_of_the_mean_size": 44.2, "mean_absolute_difference_in_changes_between_members_as_percent_of_their_mean_size": 33.3}, "rev-vdW-DF2 against r²SCAN+rVV10": {"on_each_member's_sign": {"agree": 5, "disagree": 0}, "on_each_pair's_order": {"agree": 7, "disagree": 0, "too_close_to_tell": 3}, "mean_difference": 0.106, "mean_absolute_difference_as_percent_of_the_mean_size": 9.9, "mean_absolute_difference_in_changes_between_members_as_percent_of_their_mean_size": 6.7}, "HSE06 against r²SCAN+rVV10": {"on_each_member's_sign": {"agree": 5, "disagree": 0}, "on_each_pair's_order": {"agree": 7, "disagree": 0, "too_close_to_tell": 3}, "mean_difference": 0.174, "mean_absolute_difference_as_percent_of_the_mean_size": 16.2, "mean_absolute_difference_in_changes_between_members_as_percent_of_their_mean_size": 24.4}}}, {"quantity": "the rise of the vacuum level over the slab's inside, in eV", "methods_and_checks": ["r²SCAN+rVV10, on the lowest structures that a search on learned potentials and DFT's relaxations found. A mean or a change counts from the starting surface. RPBE, rev-vdW-DF2 and HSE06 are single points on the r²SCAN+rVV10 structures and lattice, and of those only rev-vdW-DF2 has dispersion. The cell keeps the untreated lattice, so a modified layer can be strained. Energies have no zero-point, thermal or spin–orbit terms, and none is a barrier. These values haven't been checked against measurements."], "members": [{"member": "0.8 per nm², or 1/6 for each (1×1) cell of the unreconstructed face", "r²SCAN+rVV10": 0.03, "RPBE": 0.03, "rev-vdW-DF2": 0.03, "HSE06": 0.03}, {"member": "1.6 per nm², or 1/3 for each (1×1) cell of the unreconstructed face", "r²SCAN+rVV10": 0.13, "RPBE": 0.13, "rev-vdW-DF2": 0.12, "HSE06": 0.13}, {"member": "3.1 per nm², or 2/3 for each (1×1) cell of the unreconstructed face", "r²SCAN+rVV10": 0.47, "RPBE": 0.48, "rev-vdW-DF2": 0.43, "HSE06": 0.5}, {"member": "4.7 per nm², or 1 for each (1×1) cell of the unreconstructed face", "r²SCAN+rVV10": 0.65, "RPBE": 0.67, "rev-vdW-DF2": 0.6, "HSE06": 0.69}, {"member": "6.2 per nm², or 4/3 for each (1×1) cell of the unreconstructed face", "r²SCAN+rVV10": 1.15, "RPBE": 1.14, "rev-vdW-DF2": 1.06, "HSE06": 1.19}], "agreement": {"margin": 0.03, "all methods": {"on_each_member's_sign": {"agree": 4, "disagree": 0, "too_close_to_tell": 1}, "on_each_pair's_order": {"agree": 10, "disagree": 0}}, "RPBE against r²SCAN+rVV10": {"on_each_member's_sign": {"agree": 4, "disagree": 0, "too_close_to_tell": 1}, "on_each_pair's_order": {"agree": 10, "disagree": 0}, "mean_difference": 0.004, "mean_absolute_difference_as_percent_of_the_mean_size": 1.6, "mean_absolute_difference_in_changes_between_members_as_percent_of_their_mean_size": 2.5}, "rev-vdW-DF2 against r²SCAN+rVV10": {"on_each_member's_sign": {"agree": 4, "disagree": 0, "too_close_to_tell": 1}, "on_each_pair's_order": {"agree": 10, "disagree": 0}, "mean_difference": -0.038, "mean_absolute_difference_as_percent_of_the_mean_size": 7.8, "mean_absolute_difference_in_changes_between_members_as_percent_of_their_mean_size": 8.0}, "HSE06 against r²SCAN+rVV10": {"on_each_member's_sign": {"agree": 4, "disagree": 0, "too_close_to_tell": 1}, "on_each_pair's_order": {"agree": 10, "disagree": 0}, "mean_difference": 0.022, "mean_absolute_difference_as_percent_of_the_mean_size": 4.5, "mean_absolute_difference_in_changes_between_members_as_percent_of_their_mean_size": 4.3}}}, {"quantity": "the energy to take off H₂O(g), in eV", "methods_and_checks": ["r²SCAN+rVV10. Each value is one local removal from the lowest structure that a search found, with ligands from within 5 Å. What stays behind was only relaxed, so a value is an upper bound, and can jump by several eV between members with the atom that was within reach and how well its hole heals. All the methods share those structures, so their agreement doesn't make such a jump a trend in etching. None has been checked against a measurement. RPBE, rev-vdW-DF2 and HSE06 are single points on the r²SCAN+rVV10 structures and lattice, and of those only rev-vdW-DF2 has dispersion. The cell keeps the untreated lattice, so a modified layer can be strained. Energies have no zero-point, thermal or spin–orbit terms, and none is a barrier."], "members": [{"member": "0.8 per nm², or 1/6 for each (1×1) cell of the unreconstructed face", "note": "Bonds cut: 2 O–H. It had 2 of its 2 ligands, but by the net change it left 1 of those behind, and took 1 from other atoms.", "r²SCAN+rVV10": 0.67, "RPBE": 0.32, "rev-vdW-DF2": 0.6, "HSE06": 0.52}, {"member": "1.6 per nm², or 1/3 for each (1×1) cell of the unreconstructed face", "note": "Bonds cut: none. It had 2 of its 2 ligands already.", "r²SCAN+rVV10": 0.96, "RPBE": 0.48, "rev-vdW-DF2": 0.89, "HSE06": 0.73}, {"member": "3.1 per nm², or 2/3 for each (1×1) cell of the unreconstructed face", "note": "Bonds cut: none. It had 2 of its 2 ligands already.", "r²SCAN+rVV10": 0.85, "RPBE": 0.41, "rev-vdW-DF2": 0.77, "HSE06": 0.65}, {"member": "4.7 per nm², or 1 for each (1×1) cell of the unreconstructed face", "note": "Bonds cut: none. It had 2 of its 2 ligands already.", "r²SCAN+rVV10": 0.89, "RPBE": 0.49, "rev-vdW-DF2": 0.81, "HSE06": 0.74}, {"member": "6.2 per nm², or 4/3 for each (1×1) cell of the unreconstructed face", "note": "Bonds cut: 1 O–H. It had 2 of its 2 ligands already.", "r²SCAN+rVV10": 1.16, "RPBE": 0.6, "rev-vdW-DF2": 1.06, "HSE06": 0.93}], "agreement": {"margin": 0.03, "all methods": {"on_each_member's_sign": {"agree": 5, "disagree": 0}, "on_each_pair's_order": {"agree": 9, "disagree": 0, "too_close_to_tell": 1}}, "RPBE against r²SCAN+rVV10": {"on_each_member's_sign": {"agree": 5, "disagree": 0}, "on_each_pair's_order": {"agree": 9, "disagree": 0, "too_close_to_tell": 1}, "mean_difference": -0.446, "mean_absolute_difference_as_percent_of_the_mean_size": 49.2, "mean_absolute_difference_in_changes_between_members_as_percent_of_their_mean_size": 45.9}, "rev-vdW-DF2 against r²SCAN+rVV10": {"on_each_member's_sign": {"agree": 5, "disagree": 0}, "on_each_pair's_order": {"agree": 10, "disagree": 0}, "mean_difference": -0.08, "mean_absolute_difference_as_percent_of_the_mean_size": 8.8, "mean_absolute_difference_in_changes_between_members_as_percent_of_their_mean_size": 6.4}, "HSE06 against r²SCAN+rVV10": {"on_each_member's_sign": {"agree": 5, "disagree": 0}, "on_each_pair's_order": {"agree": 9, "disagree": 0, "too_close_to_tell": 1}, "mean_difference": -0.192, "mean_absolute_difference_as_percent_of_the_mean_size": 21.2, "mean_absolute_difference_in_changes_between_members_as_percent_of_their_mean_size": 22.0}}}]}